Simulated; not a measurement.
{"formula": "CaAu4Al8Si", "space_group": "I4/mmm", "property": "plasma frequency and Fermi velocity", "method": {"name": "r²SCAN", "program": "The DFT code and BoltzTraP2 26.3.1", "known_error": "In our tests on 28 metals, its plasma frequencies missed the measured ones by 13% in the median and were mostly too high, most of all in the magnets Fe and FeSn, at 1.7 and 2.6 times the measured."}, "notes": ["BoltzTraP2 interpolated the bands from 5928 irreducible k-points. The sums over the Fermi surface are at 300 K, without spin–orbit coupling. The plasma frequency is Drude's, unscreened. All electrons are taken to have one mean free path λ, which isn't calculated. Correlations that make electrons heavier are left out."], "values": {"plasma_frequency_eV": 4.38, "rms_fermi_velocity_1e5_m_per_s": 8.04, "resistivity_times_mean_free_path_1e-16_ohm_m2": 22.1, "lowest_plasma_frequency_eV": 3.01, "highest_plasma_frequency_eV": 4.93, "resistivity_times_mean_free_path_along_best_axis_1e-16_ohm_m2": 17.6, "resistivity_times_mean_free_path_along_worst_axis_1e-16_ohm_m2": 45.2}, "structure": {"cell": {"a": 5.99, "c": 28.853}, "sites": [["Ca", "4d", 0, 0.5, 0.25], ["Au", "2a", 0, 0, 0], ["Au", "2b", 0, 0, 0.5], ["Au", "4e", 0, 0, 0.2076], ["Au", "8g", 0, 0.5, 0.1043], ["Al", "16m", 0.2497, 0.2497, 0.1561], ["Al", "16m", 0.2494, 0.2494, 0.4478], ["Si", "4e", 0, 0, 0.2929]], "relaxed_in": "r²SCAN", "starting_structure": "a guess, made by putting other elements into another crystal's structure, and relaxing or resizing it with learned potentials"}, "ground_state": {"method": "r²SCAN", "program": "dft", "energy_above_hull_meV_per_atom": 0, "magnetic_order": "none"}, "notes_on_the_results": {"notes": ["The plasma frequency is 4.93 eV in the ab plane and 3.01 along c, with a root mean square of 4.38. On their own k-mesh, these sums have 0.21 states per eV and atom at the Fermi level.", "The resistivity times λ is 17.6 × 10⁻¹⁶ Ω m² in the ab plane and 45.2 along c, with a harmonic mean of 22.1."]}, "run_times": {"this_property": ["r²SCAN single point with band energies, 21 runs (28 atoms, 100 k-points): from 8 s (bands at 22 k-points) to 3.1 min (bands at 741 k-points) on 16 vCPUs, summing to 29 min.", "BoltzTraP2, band interpolation and Boltzmann transport, 6 runs (28 atoms, 11 bands): from 3 s (22 irreducible k-points) to 29 s (2,044 irreducible k-points) on 4 vCPUs (AMD EPYC), summing to 57 s.", "BoltzTraP2, band interpolation and Boltzmann transport (28 atoms, 11 bands, 5,928 irreducible k-points): 3.6 min on 32 vCPUs (AMD EPYC).", "Together these used 9.7 vCPU-hours."]}}